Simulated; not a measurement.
{"material": "Cmc2₁ Rb₂S₃(110) on Fm-3m CeO₂(111)", "family": "junctions of semiconductors and insulators", "design": {"substrate": "CeO2", "film": "Rb2S3", "fit": 1}, "method": "One abrupt interface between two stoichiometric slabs in vacuum, at 0 K, with the film strained to the substrate. Indices are on the axes of each space group's standard setting. Each crystal was relaxed beforehand in r²SCAN+rVV10 in VASP. The learned potential PET-MAD ranked its faces and endings, and with D3 chose the arrangement, and but for magnetic metals and some other magnets set the film's thinning and inner displacements and each slab's far face, which DFT holds as they are. r²SCAN+rVV10 in our DFT code (PAW, 480 eV, dipole correction) relaxed up to 6 Å on each side of the interface, and the same atoms of each slab alone, for up to three pairs of endings. The values are those of the pair with the highest work of separation less the cost of its two cuts, which is the potential's less what the bare slabs gain in DFT. Band edges are those of the unstrained bulk crystals in HSE06, plus any spin–orbit shift from r²SCAN in VASP, lined up by the atoms' potentials in each slab's middle, and followed to the interface along any field there.", "check_against_measurements": {"summary": "The valence offsets were compared with published measurements on 103 pairs, whatever face was measured, and the conduction offsets on 40, many of them derived from measured gaps. They were 0.91 and 0.93 eV off (root mean square). Half of the valence offsets were within 0.38 eV, but 19 missed by over 1 eV, and the worst by 3.9 eV. Sorted afterwards, those with a face that is said to be made neutral by a partly filled plane, or with a warning of a field, did no better than predicting no change, and those with a gap of over 6 eV were about 1.2 eV off. The work and the dipole are unchecked. About a fifth of the library was added after this comparison: most of its magnets, ordered alloys and semimetals, every crystal of over 24 atoms, and those with Pr, Nd or a noble gas.", "properties": {"valence offset": {"bar": "missed, with a mean error in a change of 0.92 eV, against a bar of 0.35 and 1.76 for predicting no change", "least_change_taken_as_resolved": "0.95 eV"}, "conduction offset": {"bar": "missed, with a mean error in a change of 0.70 eV, against a bar of 0.35 and 1.42 for predicting no change", "least_change_taken_as_resolved": "0.95 eV"}}}, "warnings": ["Nothing tests how far the two crystals would react in time, or whether this interface could be grown. Other faces, endings or oxygen contents can give very different values."], "substrate": {"formula": "CeO2", "space_group": "Fm-3m", "lattice_lengths_A": [5.422, 5.422, 5.422], "face": "(111)", "cells_in_the_ending": 1, "outer_planes_before_relaxing": "O, Ce at 0.8 Å, O at 1.6 Å", "on_the_relaxed_bare_face": "each element's outermost atom lies at a depth of 0.0 Å for O and 0.8 Å for Ce", "hse06_gap_eV": 3.48, "r2scan_rvv10_gap_without_spin_orbit_coupling_eV": 2.23, "spin_orbit_coupling_included": true, "bare_ionisation_energy_eV": 7.22, "bare_electron_affinity_eV": 3.74}, "film": {"formula": "Rb2S3", "space_group": "Cmc2_1", "lattice_lengths_A": [7.463, 10.368, 7.638], "face": "(110)", "cells_in_the_ending": 1, "outer_planes_before_relaxing": "RbS, S at 1.3 Å, RbS at 2.1 Å, RbS at 3.1 Å", "on_the_relaxed_bare_face": "each element's outermost atom lies at a depth of 0.0 Å for S and 0.0 Å for Rb", "note": "The lattice lengths are the unstrained crystal's, and the bare levels the strained film's.", "hse06_gap_eV": 2.4, "r2scan_rvv10_gap_without_spin_orbit_coupling_eV": 1.59, "spin_orbit_coupling_included": true, "bare_ionisation_energy_eV": 4.16, "bare_electron_affinity_eV": 1.76}, "fit": "1 cell of Rb₂S₃(110) on 4 of CeO₂(111), with [1-10] along [1-21], in 50.9 Å² and 102 atoms; the film is strained by +4.0% and +0.4% in the plane and −1.4% along its normal", "values": {"valence_offset_eV": 2.16, "conduction_offset_eV": 1.08, "work_of_separation_J_per_m2": 0.4, "shortest_distance_across_A": 2.63, "interface_dipole_eV": -0.9, "alignment": "staggered (type II), with the lower conduction edge in CeO₂ and the higher valence edge in Rb₂S₃"}, "standard_errors": {}, "definitions": {"valence_offset_eV": "The film's valence edge less the substrate's.", "conduction_offset_eV": "The film's conduction edge less the substrate's.", "work_of_separation_J_per_m2": "The energy to part the interface into two relaxed slabs, with the film still strained.", "shortest_distance_across_A": "The shortest distance between an atom of the substrate and one of the film.", "interface_dipole_eV": "How far joining raises the film's levels against the substrate's, from where a common vacuum level puts them."}, "search": ["the learned potential PET-MAD, with D3's dispersion, relaxed 32 placings, and has a work of separation of 0.51 J/m² for this one", "CeO₂ ends, before relaxing and in one cell of its face, in O, Ce at 0.8 Å, O at 1.6 Å", "Rb₂S₃ ends, before relaxing and in one cell of its face, in RbS, S at 1.3 Å, RbS at 2.1 Å, RbS at 3.1 Å"], "other_endings": [], "bonding": "shortest distance across 2.63 Å (S–O, the film's atom first); contacts within 1.17 times their covalent radii and 0.7 Å of both atoms' shortest: Rb–O 5.9 per nm² at 3.03–3.13 Å, S–Ce 2.0 per nm² at 3.10 Å", "structure": {"cell_A": [[0.0, 6.641, 0.0], [-7.668, 0.0, 0.0], [0.0, 0.0, 50.4]], "symbols": "O Ce O O Ce O O Ce O O Ce O O Ce O O Ce O O Ce O O Ce O O Ce O O Ce O O Ce O O Ce O O Ce O O Ce O O Ce O O Ce O O Ce O O Ce O O Ce O O Ce O O Ce O O Ce O O Ce O O Ce O Rb S S Rb S S Rb S S Rb Rb S S Rb S S Rb S S Rb Rb S S Rb S S Rb S S Rb", "substrate_atoms": 72, "positions_from_the_learned_potential_A": [[-3.83, 0.0, 7.32], [-1.92, 1.11, 8.07], [-3.83, 2.21, 8.87], [-1.92, 1.11, 10.39], [-3.84, 2.22, 11.19], [-3.83, 6.64, 11.96], [-3.83, 2.21, 13.52], [-3.83, 0.0, 14.31], [-1.92, 1.11, 15.09], [-3.83, 0.0, 16.66], [-1.92, 1.11, 17.44], [-3.83, 2.21, 18.22], [-1.91, 1.1, 19.78], [-3.83, 2.22, 20.55], [-3.85, 0.02, 21.34], [-3.81, 2.24, 22.87], [-3.85, 0.01, 23.65], [-2.05, 0.95, 24.49], [-5.75, 3.32, 7.32], [-3.83, 4.43, 8.07], [-5.75, 5.54, 8.87], [-3.83, 4.43, 10.39], [-5.75, 5.54, 11.19], [-5.75, 3.32, 11.96], [-5.75, 5.53, 13.52], [-5.75, 3.32, 14.31], [-3.83, 4.43, 15.09], [-5.75, 3.32, 16.66], [-3.83, 4.43, 17.44], [-5.75, 5.53, 18.22], [-3.84, 4.43, 19.79], [-5.75, 5.54, 20.54], [-5.77, 3.31, 21.37], [-5.72, 5.52, 22.9], [-5.72, 3.3, 23.68], [-3.78, 4.36, 24.6], [-7.66, 0.0, 7.32], [-5.75, 1.11, 8.07], [-7.67, 2.21, 8.87], [-5.75, 1.11, 10.39], [-0.0, 2.22, 11.19], [-7.67, 6.64, 11.96], [0.0, 2.21, 13.52], [-0.0, 0.0, 14.31], [-5.75, 1.11, 15.09], [-0.0, 0.0, 16.66], [-5.75, 1.11, 17.44], [0.0, 2.21, 18.22], [-5.76, 1.11, 19.78], [-0.01, 2.22, 20.56], [-7.66, 0.0, 21.38], [-0.02, 2.23, 22.96], [-7.66, 6.63, 23.67], [-5.66, 1.16, 24.48], [-1.91, 3.32, 7.32], [-7.67, 4.43, 8.07], [-1.92, 5.54, 8.87], [-7.67, 4.43, 10.39], [-1.92, 5.54, 11.19], [-1.92, 3.32, 11.96], [-1.92, 5.53, 13.52], [-1.92, 3.32, 14.31], [0.0, 4.43, 15.09], [-1.92, 3.32, 16.66], [0.0, 4.43, 17.44], [-1.92, 5.53, 18.22], [-7.66, 4.43, 19.78], [-1.92, 5.53, 20.56], [-1.9, 3.31, 21.34], [-1.96, 5.5, 22.85], [-1.91, 3.33, 23.71], [-0.04, 4.59, 24.47], [-5.67, 0.1, 43.03], [-4.97, 3.44, 43.08], [-3.65, 2.33, 41.94], [-0.14, 3.09, 41.33], [-0.81, 6.42, 41.13], [-4.67, 1.65, 40.24], [-3.82, 4.97, 40.11], [-7.33, 5.81, 39.49], [-0.83, 4.44, 38.42], [-2.04, 1.08, 38.14], [-5.88, 2.38, 37.24], [-4.66, 5.72, 36.98], [-3.48, 4.33, 35.95], [-7.62, 5.21, 35.34], [-0.85, 1.94, 35.08], [-4.63, 3.66, 34.34], [-3.78, 0.38, 34.07], [-7.33, 1.26, 33.5], [-0.8, 6.51, 32.43], [-2.04, 3.19, 32.16], [-5.76, 4.57, 31.2], [-4.64, 1.3, 30.94], [-3.51, 6.58, 29.84], [-7.62, 0.73, 29.34], [-0.8, 4.04, 29.34], [-4.73, 5.86, 28.32], [-4.13, 2.43, 27.46], [-7.37, 3.5, 27.67], [-0.88, 2.26, 26.51], [-1.91, 5.6, 26.69]], "relaxed_positions_A": [[-3.83, 0.0, 7.32], [-1.92, 1.11, 8.07], [-3.83, 2.21, 8.87], [-1.92, 1.11, 10.39], [-3.84, 2.22, 11.19], [-3.83, 6.64, 11.96], [-3.83, 2.21, 13.52], [-3.83, 0.0, 14.31], [-1.92, 1.11, 15.09], [-3.83, 0.0, 16.66], [-1.92, 1.11, 17.44], [-3.83, 2.21, 18.22], [-1.91, 1.1, 19.79], [-3.83, 2.22, 20.57], [-3.84, 0.02, 21.34], [-3.83, 2.26, 22.87], [-3.85, 0.0, 23.64], [-2.05, 0.96, 24.46], [-5.75, 3.32, 7.32], [-3.83, 4.43, 8.07], [-5.75, 5.54, 8.87], [-3.83, 4.43, 10.39], [-5.75, 5.54, 11.19], [-5.75, 3.32, 11.96], [-5.75, 5.53, 13.52], [-5.75, 3.32, 14.31], [-3.83, 4.43, 15.09], [-5.75, 3.32, 16.66], [-3.83, 4.43, 17.44], [-5.75, 5.53, 18.22], [-3.84, 4.43, 19.8], [-5.75, 5.53, 20.56], [-5.77, 3.31, 21.39], [-5.71, 5.51, 22.9], [-5.74, 3.32, 23.7], [-3.8, 4.36, 24.6], [-7.66, 0.0, 7.32], [-5.75, 1.11, 8.07], [-7.67, 2.21, 8.87], [-5.75, 1.11, 10.39], [-0.0, 2.22, 11.19], [-7.67, 6.64, 11.96], [0.0, 2.21, 13.52], [0.0, 0.0, 14.31], [-5.75, 1.11, 15.09], [0.0, 0.0, 16.66], [-5.75, 1.11, 17.44], [0.0, 2.21, 18.22], [-5.76, 1.11, 19.79], [-0.01, 2.22, 20.57], [-7.66, 0.01, 21.4], [-0.02, 2.23, 22.96], [-7.66, 6.65, 23.68], [-5.68, 1.15, 24.44], [-1.91, 3.32, 7.32], [-7.67, 4.43, 8.07], [-1.92, 5.54, 8.87], [-7.67, 4.43, 10.39], [-1.92, 5.54, 11.19], [-1.92, 3.32, 11.96], [-1.92, 5.53, 13.52], [-1.92, 3.32, 14.31], [0.0, 4.43, 15.09], [-1.92, 3.32, 16.66], [0.0, 4.43, 17.44], [-1.92, 5.53, 18.22], [-7.66, 4.44, 19.79], [-1.92, 5.53, 20.57], [-1.9, 3.3, 21.35], [-1.96, 5.49, 22.86], [-1.93, 3.32, 23.71], [-0.01, 4.6, 24.44], [-5.68, 0.11, 43.01], [-4.98, 3.45, 43.06], [-3.66, 2.34, 41.91], [-0.15, 3.1, 41.31], [-0.82, 6.44, 41.1], [-4.68, 1.66, 40.21], [-3.83, 4.99, 40.09], [-7.34, 5.82, 39.47], [-0.84, 4.45, 38.39], [-2.04, 1.1, 38.12], [-5.89, 2.39, 37.22], [-4.67, 5.73, 36.96], [-3.49, 4.34, 35.92], [-7.63, 5.23, 35.32], [-0.86, 1.95, 35.06], [-4.64, 3.68, 34.31], [-3.79, 0.39, 34.05], [-7.34, 1.27, 33.47], [-0.81, 6.53, 32.41], [-2.04, 3.2, 32.14], [-5.79, 4.58, 31.25], [-4.62, 1.35, 30.89], [-3.51, 6.56, 29.85], [-7.59, 0.72, 29.36], [-0.77, 3.99, 29.29], [-4.74, 5.82, 28.32], [-4.06, 2.46, 27.64], [-7.33, 3.47, 27.62], [-0.85, 2.25, 26.42], [-1.9, 5.61, 26.74]], "largest_force_eV_per_A": 0.034}, "run_times": ["structure search with the learned potential PET-MAD and D3 (102 atoms): 291 s on 16 vCPUs (AMD EPYC).", "r²SCAN+rVV10 potentials and edges of a bulk crystal in our DFT code (3 atoms): 14 s on 16 vCPUs (AMD EPYC).", "HSE06 band edges of a bulk crystal in our DFT code (3 atoms): 74 s on 16 vCPUs (AMD EPYC).", "r²SCAN+rVV10 potentials and edges of a bulk crystal in our DFT code (10 atoms): 9 s on 16 vCPUs (AMD EPYC).", "HSE06 band edges of a bulk crystal in our DFT code (10 atoms): 13 s on 16 vCPUs (AMD EPYC).", "r²SCAN+rVV10 relaxation of a slab in our DFT code, 2 runs (72 to 102 atoms): 285 to 2,450 s each on 16 vCPUs (AMD EPYC).", "r²SCAN+rVV10 single point of a slab in our DFT code, 2 runs (72 to 102 atoms): 209 to 1,669 s each on 16 vCPUs (AMD EPYC).", "r²SCAN+rVV10 relaxation of a slab in our DFT code (30 atoms): 34 s on 16 vCPUs (AMD EPYC).", "r²SCAN+rVV10 single point of a slab in our DFT code (30 atoms): 13 s on 16 vCPUs (AMD EPYC)."]}